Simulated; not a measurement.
{"formula": "CsBaPO4", "space_group": "Pnma", "property": "Bader charges", "method": {"name": "r²SCAN, with Bader's analysis of the density", "program": "our DFT code", "known_error": "In our tests on over 100 crystals, our DFT code's and VASP's mean charges of an element differed by 0.01 e in the median, and by about 0.3 e at most, in perchlorates, where our DFT code's match a calculation with all the electrons."}, "notes": ["A Bader charge is not an oxidation state: in a salt it's usually smaller, and in an alloy it also counts how the atoms share the space.", "Our own script averages the atoms' charges, and gives any maximum of the density on a bond between two like atoms of a non-metal or metalloid to those atoms.", "The remaining notes are on the crystal's structure and ground state.", "The gap in r²SCAN is typically 20 to 30% too narrow, by our tests."], "caution": "The crystal's structure or ground state is in some doubt; see the notes after the results.", "values": {"mean_charges_e": {"Cs": 0.86, "Ba": 1.67, "P": 3.83, "O": -1.59}, "mean_basin_volumes_Å3": {"Cs": 30.3, "Ba": 24.8, "P": 2.8, "O": 16.0}}, "structure": {"cell": {"a": 8.095, "b": 5.744, "c": 10.479}, "sites": [["Cs", "4c", 0.1412, 0.25, 0.0811], ["Ba", "4c", 0.0104, 0.25, 0.6848], ["P", "4c", 0.2159, 0.25, 0.4062], ["O", "4c", 0.0246, 0.25, 0.413], ["O", "4c", 0.285, 0.25, 0.5443], ["O", "8d", 0.2256, 0.528, 0.8353]], "relaxed_in": "r²SCAN", "starting_structure": "a guess, made by putting other elements into another crystal's structure, and relaxing or resizing it with learned potentials"}, "ground_state": {"method": "r²SCAN", "program": "our DFT code", "energy_above_hull_meV_per_atom": 0, "magnetic_order": "none"}, "notes_on_the_results": {"notes": ["The remaining notes are on the crystal's structure and ground state.", "Learned potentials relaxed some other structures of this formula and put them higher, and DFT didn't calculate them, so one may still be lower."]}, "run_times": {"this_property": ["Our DFT code, r²SCAN single point with Bader charges (28 atoms, 90 k-points): 20 s on 16 vCPUs (Intel Xeon)."]}}